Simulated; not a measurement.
{"material": "P-4m2 AlInAs₂(100) [zincblende (110)] on I4/mmm La₂O₂Te(103)", "family": "junctions of semiconductors and insulators", "design": {"substrate": "La2O2Te", "film": "AlInAs2", "fit": 1}, "method": "One abrupt interface between two stoichiometric slabs in vacuum, at 0 K, with the film strained to the substrate. Indices are on the axes of each space group's standard setting. Each crystal was relaxed beforehand in r²SCAN+rVV10 in VASP. The learned potential PET-MAD ranked its faces and endings, and with D3 chose the arrangement, and but for magnetic metals and some other magnets set the film's thinning and inner displacements and each slab's far face, which DFT holds as they are. r²SCAN+rVV10 in our DFT code (PAW, 480 eV, dipole correction) relaxed up to 6 Å on each side of the interface, and the same atoms of each slab alone, for up to three pairs of endings. The values are those of the pair with the highest work of separation less the cost of its two cuts, which is the potential's less what the bare slabs gain in DFT. Band edges are those of the unstrained bulk crystals in HSE06, plus any spin–orbit shift from r²SCAN in VASP, lined up by the atoms' potentials in each slab's middle, and followed to the interface along any field there.", "check_against_measurements": {"summary": "The valence offsets were compared with published measurements on 103 pairs, whatever face was measured, and the conduction offsets on 40, many of them derived from measured gaps. They were 0.91 and 0.93 eV off (root mean square). Half of the valence offsets were within 0.38 eV, but 19 missed by over 1 eV, and the worst by 3.9 eV. Sorted afterwards, those with a face that is said to be made neutral by a partly filled plane, or with a warning of a field, did no better than predicting no change, and those with a gap of over 6 eV were about 1.2 eV off. The work and the dipole are unchecked. About a fifth of the library was added after this comparison: most of its magnets, ordered alloys and semimetals, every crystal of over 24 atoms, and those with Pr, Nd or a noble gas.", "properties": {"valence offset": {"bar": "missed, with a mean error in a change of 0.92 eV, against a bar of 0.35 and 1.76 for predicting no change", "least_change_taken_as_resolved": "0.95 eV"}, "conduction offset": {"bar": "missed, with a mean error in a change of 0.70 eV, against a bar of 0.35 and 1.42 for predicting no change", "least_change_taken_as_resolved": "0.95 eV"}}}, "known_limit": "Our DFT code often warns that a k-mesh, which is shifted off Γ, lacks the crystal's symmetry. For 107 bulk crystals with that warning, the HSE06 gaps were within 0.1 eV of VASP's. Its effect on the slabs is untested.", "warnings": ["Under this face, AlInAs₂'s ordered cell has planes with unlike shares of In and Al, where a random alloy's are alike. So its bare levels and the values belong to this ordering and ending, and needn't be the alloy's.", "AlInAs₂ is a small ordered cell, which stands for a crystal whose mixed atoms are usually disordered. Its gap and band edges may differ from a random one's by a few tenths of an eV.", "Nothing tests how far the two crystals would react in time, or whether this interface could be grown. Other faces, endings or oxygen contents can give very different values."], "substrate": {"formula": "La2O2Te", "space_group": "I4/mmm", "lattice_lengths_A": [4.113, 4.113, 13.07], "face": "(103)", "cells_in_the_ending": 1, "outer_planes_before_relaxing": "O, La₂Te at 0.7 Å, O at 1.5 Å, O at 3.0 Å", "on_the_relaxed_bare_face": "each element's outermost atom lies at a depth of 0.0 Å for O, 0.7 Å for Te and 0.7 Å for La", "hse06_gap_eV": 2.62, "r2scan_rvv10_gap_without_spin_orbit_coupling_eV": 2.46, "spin_orbit_coupling_included": true, "bare_ionisation_energy_eV": 4.29, "bare_electron_affinity_eV": 1.68}, "film": {"formula": "AlInAs2", "space_group": "P-4m2", "lattice_lengths_A": [4.14, 4.14, 5.898], "face": "(100)", "cells_in_the_ending": 1, "outer_planes_before_relaxing": "AlAs, InAs at 2.1 Å", "on_the_relaxed_bare_face": "each element's outermost atom lies at a depth of 0.0 Å for As, 0.8 Å for Al and 2.2 Å for In", "note": "The lattice lengths are the unstrained crystal's, and the bare levels the strained film's.", "hse06_gap_eV": 1.4, "r2scan_rvv10_gap_without_spin_orbit_coupling_eV": 1.22, "spin_orbit_coupling_included": true, "bare_ionisation_energy_eV": 5.46, "bare_electron_affinity_eV": 4.06}, "fit": "3 cells of AlInAs₂(100) on 2 of La₂O₂Te(103), with [010] along [010], in 73.9 Å² and 142 atoms; the film is strained by +1.6% and −0.7% in the plane and −0.5% along its normal", "values": {"valence_offset_eV": 0.35, "conduction_offset_eV": -0.87, "work_of_separation_J_per_m2": 0.79, "shortest_distance_across_A": 1.8, "interface_dipole_eV": 1.51, "alignment": "straddling (type I), with the lower conduction edge in AlInAs₂ and the higher valence edge in AlInAs₂"}, "standard_errors": {}, "definitions": {"valence_offset_eV": "The film's valence edge less the substrate's.", "conduction_offset_eV": "The film's conduction edge less the substrate's.", "work_of_separation_J_per_m2": "The energy to part the interface into two relaxed slabs, with the film still strained.", "shortest_distance_across_A": "The shortest distance between an atom of the substrate and one of the film.", "interface_dipole_eV": "How far joining raises the film's levels against the substrate's, from where a common vacuum level puts them."}, "search": ["the learned potential PET-MAD, with D3's dispersion, relaxed 32 placings of 2 pairs of endings, and has a work of separation of 0.82 J/m² for this one", "La₂O₂Te ends, before relaxing and in one cell of its face, in O, La₂Te at 0.7 Å, O at 1.5 Å, O at 3.0 Å", "AlInAs₂ ends, before relaxing and in one cell of its face, in AlAs, InAs at 2.1 Å", "AlInAs₂'s indices are on its ordered cell's axes, and its (100) is the (110) face of its parent zincblende"], "other_endings": ["in the same DFT with AlInAs₂ ending in InAs, AlAs at 2.1 Å, which ranks 0.16 J/m² behind: valence offset −0.05 eV, conduction offset −1.27 eV, dipole +1.01 eV and work of separation 0.63 J/m², with a bare ionisation energy of 5.35 eV for AlInAs₂ and In–O nearest across (its joined cell's furthest atom, of In, moved 0.80 Å)"], "bonding": "shortest distance across 1.80 Å (Al–O, the film's atom first); contacts within 1.17 times their covalent radii and 0.7 Å of both atoms' shortest: Al–O 1.4 per nm² at 1.80 Å, Al–Te 1.4 per nm² at 2.79 Å, As–La 6.8 per nm² at 3.11–3.72 Å", "structure": {"cell_A": [[4.113, 0.0, 0.0], [0.0, 17.974, 0.0], [0.0, 0.0, 57.6]], "symbols": "O La Te La O O La Te La O O La Te La O O La Te La O O La Te La O O La Te La O O La Te La O O La Te La O O La Te La O O La Te La O O La Te La O O La Te La O O La Te La O O La Te La O In As Al As In As Al As In As Al As In As Al As In As Al As In As Al As In As Al As In As Al As In As Al As In As Al As In As Al As In As Al As In As Al As In As Al As In As Al As In As Al As In As Al As In As Al As", "substrate_atoms": 70, "positions_from_the_learned_potential_A": [[2.06, 4.05, 6.7], [2.05, 1.77, 7.37], [2.05, 7.93, 7.36], [4.11, 4.91, 7.4], [4.11, 2.67, 8.11], [2.06, 1.33, 9.62], [4.11, 8.0, 10.23], [2.06, 5.1, 10.31], [4.11, 2.17, 10.46], [2.06, 8.9, 11.09], [0.0, 7.51, 12.57], [4.11, 5.23, 13.24], [2.06, 2.31, 13.31], [2.06, 8.38, 13.39], [2.06, 6.09, 14.06], [0.0, 4.68, 15.56], [4.11, 2.4, 16.23], [0.0, 8.47, 16.3], [2.06, 5.55, 16.38], [2.06, 3.27, 17.05], [0.0, 1.86, 18.55], [2.06, 8.57, 19.22], [0.0, 5.65, 19.3], [2.06, 2.73, 19.37], [2.06, 0.45, 20.04], [2.05, 8.04, 21.59], [2.06, 5.74, 22.24], [0.02, 2.9, 22.31], [4.1, 8.92, 22.38], [4.11, 6.62, 23.1], [2.11, 5.08, 24.56], [2.22, 2.81, 25.25], [0.12, 0.13, 25.03], [0.04, 6.05, 25.38], [0.21, 3.48, 26.29], [0.0, 13.03, 6.7], [4.11, 10.76, 7.37], [4.11, 16.92, 7.36], [2.05, 13.89, 7.4], [2.06, 11.66, 8.11], [0.0, 10.32, 9.62], [2.05, 16.99, 10.23], [0.0, 14.09, 10.31], [2.06, 11.16, 10.46], [4.11, 17.89, 11.09], [2.06, 16.49, 12.57], [2.06, 14.21, 13.24], [0.0, 11.29, 13.31], [0.0, 17.36, 13.39], [0.0, 15.08, 14.06], [2.06, 13.67, 15.56], [2.06, 11.39, 16.23], [2.06, 17.46, 16.3], [0.0, 14.54, 16.38], [0.0, 12.26, 17.05], [2.06, 10.85, 18.55], [4.11, 17.55, 19.22], [2.06, 14.63, 19.3], [0.0, 11.72, 19.37], [0.0, 9.43, 20.04], [0.0, 17.04, 21.48], [4.09, 14.79, 22.16], [2.05, 11.79, 22.33], [2.07, 17.94, 22.32], [2.04, 15.66, 22.92], [4.05, 14.45, 24.49], [4.01, 12.23, 25.28], [1.65, 8.88, 25.54], [2.02, 15.33, 25.26], [1.94, 13.12, 25.82], [2.71, 7.08, 50.24], [0.66, 2.48, 50.9], [0.66, 3.65, 48.74], [2.72, 5.02, 48.67], [2.71, 6.66, 46.59], [0.66, 2.31, 46.63], [0.65, 3.64, 44.56], [2.71, 5.01, 44.55], [2.71, 6.64, 42.49], [0.65, 2.28, 42.5], [0.65, 3.64, 40.44], [2.71, 5.01, 40.43], [2.71, 6.64, 38.37], [0.65, 2.28, 38.38], [0.65, 3.64, 36.32], [2.71, 5.01, 36.31], [2.71, 6.64, 34.25], [0.65, 2.28, 34.25], [0.63, 3.63, 32.16], [2.71, 5.0, 32.18], [2.78, 6.66, 30.14], [0.51, 2.36, 29.99], [0.28, 3.93, 28.04], [2.36, 5.31, 27.95], [2.71, 1.09, 50.24], [0.66, 14.47, 50.9], [0.66, 15.63, 48.74], [2.72, 17.0, 48.67], [2.71, 0.66, 46.59], [0.66, 14.29, 46.63], [0.65, 15.63, 44.56], [2.71, 17.0, 44.55], [2.71, 0.65, 42.49], [0.65, 14.26, 42.5], [0.65, 15.63, 40.44], [2.71, 17.0, 40.43], [2.71, 0.65, 38.37], [0.65, 14.26, 38.38], [0.65, 15.63, 36.32], [2.71, 17.0, 36.31], [2.71, 0.65, 34.25], [0.65, 14.26, 34.25], [0.68, 15.68, 32.26], [2.72, 17.07, 32.13], [2.57, 0.74, 30.04], [0.74, 14.11, 30.38], [0.49, 15.88, 28.83], [2.53, 16.94, 28.03], [2.71, 13.07, 50.24], [0.66, 8.48, 50.9], [0.66, 9.64, 48.74], [2.72, 11.01, 48.67], [2.71, 12.65, 46.59], [0.66, 8.3, 46.63], [0.65, 9.64, 44.56], [2.71, 11.0, 44.55], [2.71, 12.63, 42.49], [0.65, 8.27, 42.5], [0.65, 9.64, 40.44], [2.71, 11.0, 40.43], [2.71, 12.63, 38.37], [0.65, 8.27, 38.38], [0.65, 9.64, 36.32], [2.71, 11.0, 36.31], [2.71, 12.63, 34.25], [0.65, 8.27, 34.25], [0.65, 9.61, 32.19], [2.7, 10.96, 32.24], [2.83, 12.51, 30.15], [0.76, 8.27, 30.12], [1.13, 9.74, 28.15], [3.18, 11.07, 28.04]], "relaxed_positions_A": [[2.06, 4.05, 6.7], [2.05, 1.77, 7.37], [2.05, 7.93, 7.36], [4.11, 4.91, 7.4], [4.11, 2.67, 8.11], [2.06, 1.33, 9.62], [4.11, 8.0, 10.23], [2.06, 5.1, 10.31], [4.11, 2.17, 10.46], [2.06, 8.9, 11.09], [0.0, 7.51, 12.57], [4.11, 5.23, 13.24], [2.06, 2.31, 13.31], [2.06, 8.38, 13.39], [2.06, 6.09, 14.06], [0.0, 4.68, 15.56], [4.11, 2.4, 16.23], [0.0, 8.47, 16.3], [2.06, 5.55, 16.38], [2.06, 3.27, 17.05], [0.0, 1.86, 18.55], [2.06, 8.57, 19.22], [0.0, 5.65, 19.3], [2.06, 2.73, 19.37], [2.06, 0.45, 20.04], [2.05, 8.03, 21.59], [2.07, 5.73, 22.25], [0.02, 2.91, 22.31], [4.11, 8.91, 22.39], [4.12, 6.61, 23.12], [2.11, 5.06, 24.58], [2.21, 2.79, 25.24], [0.11, 0.13, 25.04], [0.05, 6.03, 25.4], [0.2, 3.44, 26.32], [0.0, 13.03, 6.7], [4.11, 10.76, 7.37], [4.11, 16.92, 7.36], [2.05, 13.89, 7.4], [2.06, 11.66, 8.11], [0.0, 10.32, 9.62], [2.05, 16.99, 10.23], [0.0, 14.09, 10.31], [2.06, 11.16, 10.46], [4.11, 17.89, 11.09], [2.06, 16.49, 12.57], [2.06, 14.21, 13.24], [0.0, 11.29, 13.31], [0.0, 17.36, 13.39], [0.0, 15.08, 14.06], [2.06, 13.67, 15.56], [2.06, 11.39, 16.23], [2.06, 17.46, 16.3], [0.0, 14.54, 16.38], [0.0, 12.26, 17.05], [2.06, 10.85, 18.55], [4.11, 17.55, 19.22], [2.06, 14.63, 19.3], [0.0, 11.72, 19.37], [0.0, 9.43, 20.04], [-0.0, 17.02, 21.48], [4.09, 14.76, 22.17], [2.05, 11.77, 22.35], [2.06, 17.91, 22.33], [2.03, 15.63, 22.93], [4.05, 14.41, 24.51], [4.0, 12.18, 25.29], [1.63, 8.89, 25.54], [2.01, 15.29, 25.26], [1.93, 13.08, 25.84], [2.72, 7.06, 50.28], [0.66, 2.46, 50.94], [0.67, 3.63, 48.78], [2.72, 5.0, 48.71], [2.72, 6.63, 46.62], [0.66, 2.28, 46.67], [0.66, 3.62, 44.6], [2.72, 4.99, 44.59], [2.71, 6.62, 42.53], [0.66, 2.26, 42.53], [0.66, 3.62, 40.47], [2.72, 4.99, 40.47], [2.71, 6.62, 38.41], [0.66, 2.26, 38.41], [0.66, 3.62, 36.35], [2.72, 4.99, 36.35], [2.71, 6.62, 34.29], [0.66, 2.26, 34.29], [0.63, 3.62, 32.2], [2.71, 4.99, 32.21], [2.77, 6.65, 30.17], [0.5, 2.34, 30.02], [0.28, 3.91, 28.05], [2.35, 5.29, 27.99], [2.72, 1.07, 50.28], [0.66, 14.45, 50.94], [0.67, 15.61, 48.78], [2.72, 16.98, 48.71], [2.72, 0.64, 46.62], [0.66, 14.27, 46.67], [0.66, 15.61, 44.6], [2.72, 16.97, 44.59], [2.71, 0.63, 42.53], [0.66, 14.24, 42.53], [0.66, 15.61, 40.47], [2.72, 16.97, 40.47], [2.71, 0.63, 38.41], [0.66, 14.24, 38.41], [0.66, 15.61, 36.35], [2.72, 16.97, 36.35], [2.71, 0.63, 34.29], [0.66, 14.24, 34.29], [0.69, 15.65, 32.3], [2.73, 17.05, 32.18], [2.57, 0.71, 30.08], [0.75, 14.1, 30.39], [0.5, 15.92, 28.89], [2.55, 16.95, 28.04], [2.72, 13.05, 50.28], [0.66, 8.45, 50.94], [0.67, 9.62, 48.78], [2.72, 10.99, 48.71], [2.72, 12.63, 46.62], [0.66, 8.28, 46.67], [0.66, 9.61, 44.6], [2.72, 10.98, 44.59], [2.71, 12.61, 42.53], [0.66, 8.25, 42.53], [0.66, 9.61, 40.47], [2.72, 10.98, 40.47], [2.71, 12.61, 38.41], [0.66, 8.25, 38.41], [0.66, 9.61, 36.35], [2.72, 10.98, 36.35], [2.71, 12.61, 34.29], [0.66, 8.25, 34.29], [0.66, 9.6, 32.22], [2.71, 10.96, 32.27], [2.85, 12.5, 30.16], [0.74, 8.25, 30.15], [1.13, 9.71, 28.16], [3.18, 11.04, 28.07]], "largest_force_eV_per_A": 0.072}, "run_times": ["structure search with the learned potential PET-MAD and D3 (142 atoms): 204 s on 16 vCPUs (AMD EPYC).", "r²SCAN+rVV10 potentials and edges of a bulk crystal in our DFT code, 2 runs (4 to 5 atoms): 4 to 6 s each on 16 vCPUs (AMD EPYC).", "HSE06 band edges of a bulk crystal in our DFT code, 2 runs (4 to 5 atoms): 7 to 17 s each on 16 vCPUs (AMD EPYC, Intel Xeon).", "r²SCAN+rVV10 relaxation of a slab in our DFT code, 5 runs (70 to 142 atoms): 79 to 747 s each on 16 vCPUs (AMD EPYC, Intel Xeon).", "r²SCAN+rVV10 single point of a slab in our DFT code, 5 runs (70 to 142 atoms): 68 to 217 s each on 16 vCPUs (AMD EPYC, Intel Xeon)."]}